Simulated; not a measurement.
{"series": "Thermal ALD from Ir(MeCp)(chd) and O2 and then H2", "what_changes": "the film or its face", "about": "These values are gathered from the members' own records, and the series may have further members that aren't given here. A pair of members is compared in the methods that have both. The methods disagree on it if two put it in opposite orders, each by more than any stated margin, and it's otherwise too close to tell if one is within that margin. Signs are counted likewise. A percentage is null where the mean size is within the margin. Agreement between methods doesn't show that they're right.", "quantities": [{"quantity": "the lowest temperature at which the film grows, limited or not, in K", "methods_and_checks": ["Our own mean-field simulations of thermal ALD on one face of the film, every 25 °C from 50 to 650 °C, with rate constants from plane-wave DFT: rev-vdW-DF2's structures and vibrations, and each functional's single points. Doses are 10 Pa of the precursor for 2 s and 100 Pa of each co-reactant for 10 s. optB88-vdW is close kin to rev-vdW-DF2, and RPBE has no dispersion, which can give a molecule a false barrier to landing. The model has only the film's own surface and buries free carbon only where a quantity says so, so it can miss the decomposition that ends a real window. It assumes that by-products never return, so that an uphill cycle can run, that a dose of Si or B limits itself, and that just one layer of a compound film can react in a cycle, and mixes freely. It also assumes that H and a co-reactant's own species don't crowd the precursor's, though in DFT's layers they do. Many windows rest on that, so a note gives rev-vdW-DF2's value with shared crowding where it differs. Each cycle has its own list of steps, whose choice can change a carbon-bearing precursor's growth hundreds of times, and decide whether there is any. A full layer can jam, since a step's products need their whole size in it, which can give a false lack of growth. Growth can be very sensitive to those sizes: making one residue 7% smaller cut one cycle's a hundredfold, and giving fragments that differ only in H their own sizes, in place of one, moved some onsets by over 200 K, in several functionals alike. Growth counts as the film's where it's near its composition, the precursor doesn't go on depositing with its residues, and no one foreign solid stays favoured, with over one atom a nm² of its foreign elements on the face, through all the doses (in unlimited growth, the precursor's) of the last cycle, or of most of the last ones where they swing. One usually is after some dose, so a real film may be impure. Growth doesn't count as self-limited where a longer dose of the precursor, or of a co-reactant with Al or Zn, was found to raise the deposit steeply, to several layers. All four functionals put every checked deposition from a halide, a carbonyl or RuO4 too far uphill, by about half of its enthalpy's mean size, so a lack of growth, or etching, may be false even where they agree. This model missed our pass mark against published processes (70% of each outcome right, and temperatures within 50 K, better than guessing their median and 75% in order). So did an earlier version, whose cases guided its changes. It ran at its own doses, on flat faces, and is fitted to no case, but wasn't built blind to any. Growth counted, self-limited or not, at any temperature that the paper tried, unless one foreign solid stayed favoured. The figures are rev-vdW-DF2's. Its new cases are too few for a pass. Of 6 processes that grew the metal, it grew it in 3, but all of those are just old cases with one more dose. In 6 that grew an oxide or a nitride, it grew no metal, but nothing else either. For 7 precursors, its temperatures of decomposition were a mean 219 K from the published ones (42% of the absolute temperature; +162 K with its sign), or 120 K (23%; +40 K) if their carbon can become graphite, against 85 K for guessing their median. Many of the published ones are only upper bounds, and one is disputed. On the old cases, which are no test of the changes, it grew the metal in 19 of the 24 that did (RPBE in 4, and rev-vdW-DF2 in 2 if every adsorbate crowds every other), and wrongly in 3 of the 11 that didn't. It was off by 78 K (16%; +58 K) in 18 lowest reported temperatures of growth, against 47 K for guessing, and by 267 K (50%; +255 K) in 8 of decomposition, or 126 K (24%; +37 K) with graphite, against 86 K. Temperatures outside 50 to 650 °C count as those ends, and without graphite 9 of the 15 precursors didn't decompose below 650 °C. Most of the processes that grew the metal burn the ligands of Ru, Rh or Ir, and none confirms the model's growth from a chloride, or of a silicide or an aluminide. The model also missed our pass mark on published processes for Co, Cu, Ni, Pt, W and four nitrides, with no silicide or aluminide among them. They were listed beforehand, but the model was then changed after runs on closely related cycles, and a few weren't calculated. In rev-vdW-DF2 it grew the metal in 13 of 15 that did (7 if every adsorbate crowds every other, and 4 in RPBE), though two of those were only a Cu precursor's own decomposition. The count stayed at 13 until more of nitrogen's steps were added, which made it 14, but that came after these results had been seen, so the gain is no test. It grew the metal in just 2 of 12 more that had been set aside as poorer tests. It grew a conducting nitride in 2 of 10 that did, and only from 450 °C. Of 28 that gave an oxide, another nitride or nothing, it wrongly grew the conductor in 11 (4 with that crowding), and nothing in 14. With O₂ or O₃ as the only co-reactant, all 12 processes of Co, Cu, Ni and W really gave oxides, but it gave the metal in 7. It was off by a mean 122 K (23% of the absolute temperature; +89 K with its sign) in 11 lowest reported temperatures of growth, most of all on the nitrides, against 79 K for guessing their median. In 11 temperatures of decomposition, many only bounds and none on Cu or Ni, it was off by 264 K (51%; +264 K), or 135 K (26%; +84 K) with graphite, against 66 K. Those figures count as 650 °C the 2 that didn't grow below that, and the 7 that didn't decompose (1 with graphite)."], "members": [{"member": "Ir(100)", "note": "None up to 923 K in RPBE. Perhaps lower in optB88-vdW. With shared crowding, 323 K. At 250 °C rev-vdW-DF2 favours solid C after Ir(MeCp)(chd), by 0.97 eV an atom; and IrO2 after O2, by 0.47 eV an atom. The model keeps such atoms on top, for another dose to remove, so a real film may be less pure, or that solid. As the precursor lands, a ligand already lets go of much of its hold on the metal, so its binding includes that, and its first barriers aren't those of the whole molecule. Whether a search finds such a form is partly chance, and can make similar precursors' binding differ by over 2 eV. The precursor's carbon has no sink in the model's main runs, so any that stays shuts the face, and limits the growth by assumption. A lack of deposition by the precursor alone, or a window's upper end, is therefore no sign that it's stable. Only bare C atoms and chains become graphite, so any other fragments can jam the face, and delay that by over 100 K. That rate is an upper bound, and the pressure can be several powers of ten off, so any etching, onset or end of growth there is unsure. Up to 400 °C the film is etched as IrO3 in only some functionals (400 °C in rev-vdW-DF2; 50 to 400 °C in RPBE), so that may be their error. At 50 °C that gas's vapour pressure is about 1e-21 Pa in rev-vdW-DF2, 1e-30 Pa in r²SCAN+rVV10, 1e-22 Pa in optB88-vdW and 1e2 Pa in RPBE.", "rev-vdW-DF2": 398.0, "r²SCAN+rVV10": 448.0, "optB88-vdW": 323.0}, {"member": "Ir(111)", "note": "None up to 923 K in RPBE. With shared crowding, 473 K. The cycles already deposit from 348 K in optB88-vdW (solid C), and only the favouring of that solid keeps this from counting. How much of it would form wasn't calculated. At 250 °C rev-vdW-DF2 favours solid C after Ir(MeCp)(chd), by 0.65 eV an atom; and IrO2 after O2, by 0.46 eV an atom. The model keeps such atoms on top, for another dose to remove, so a real film may be less pure, or that solid. The precursor's carbon has no sink in the model's main runs, so any that stays shuts the face, and limits the growth by assumption. A lack of deposition by the precursor alone, or a window's upper end, is therefore no sign that it's stable. In the other limit, if its carbon can also become graphite with no barrier, which may be too easy, the precursor alone first goes on depositing at 425 °C in rev-vdW-DF2. Only bare C atoms and chains become graphite, so any other fragments can jam the face, and delay that by over 100 K. That rate is an upper bound, and the pressure can be several powers of ten off, so any etching, onset or end of growth there is unsure. Up to 400 °C the film is etched as IrO3 in only some functionals (375 to 400 °C in rev-vdW-DF2; 50 to 400 °C in RPBE), so that may be their error. At 50 °C that gas's vapour pressure is about 1e-21 Pa in rev-vdW-DF2, 1e-30 Pa in r²SCAN+rVV10, 1e-22 Pa in optB88-vdW and 1e2 Pa in RPBE.", "rev-vdW-DF2": 398.0, "r²SCAN+rVV10": 398.0, "optB88-vdW": 373.0}, {"member": "Ir(211)", "note": "None up to 923 K in optB88-vdW and RPBE. With shared crowding, none. The cycles already deposit from 348 K in rev-vdW-DF2 (solid C), 348 K in r²SCAN+rVV10 (solid C) and 323 K in optB88-vdW (solid IrO2), and only the favouring of that solid keeps this from counting. How much of it would form wasn't calculated. At 375 °C rev-vdW-DF2 favours solid C after Ir(MeCp)(chd), by 0.79 eV an atom; and C after O2, by 1.90 eV an atom. The model keeps such atoms on top, for another dose to remove, so a real film may be less pure, or that solid. At 575 °C in r²SCAN+rVV10; 50 °C in optB88-vdW the deposit rises in step with the precursor's dose, though the precursor alone deposits almost nothing. That run has only the shared steps, and may crowd the precursor's own O, N or Si differently, so either result may be false. In the model all sites are alike, and each fragment and top has the best place that was found, so on this face every site can act as the step's edge, and the terraces have no paths of their own. As the precursor lands, a ligand already lets go of much of its hold on the metal, so its binding includes that, and its first barriers aren't those of the whole molecule. Whether a search finds such a form is partly chance, and can make similar precursors' binding differ by over 2 eV. The precursor's carbon has no sink in the model's main runs, so any that stays shuts the face, and limits the growth by assumption. A lack of deposition by the precursor alone, or a window's upper end, is therefore no sign that it's stable. In the other limit, if its carbon can also become graphite with no barrier, which may be too easy, the precursor alone first goes on depositing at 75 °C in rev-vdW-DF2. Only bare C atoms and chains become graphite, so any other fragments can jam the face, and delay that by over 100 K. That rate is an upper bound, and the pressure can be several powers of ten off, so any etching, onset or end of growth there is unsure. Growth counts as self-limited at 200 to 375 °C in rev-vdW-DF2, though it's unlimited at a lower temperature. Only thresholds tell the two apart, so it may still rise in step with the dose. Growth counts as self-limited at 525 to 550 °C in r²SCAN+rVV10, but may not be saturated, since at up to 100 K less the deposit rises steeply with a longer dose. Up to 400 °C the film is etched as IrO3 in only some functionals (100 to 400 °C in RPBE), so that may be their error. At 100 °C that gas's vapour pressure is about 1e-16 Pa in rev-vdW-DF2, 1e-25 Pa in r²SCAN+rVV10, 1e-17 Pa in optB88-vdW and 1e3 Pa in RPBE."}]}, {"quantity": "the lowest temperature at which the precursor by itself goes on depositing its metal, or a carbide, nitride, oxide or phosphide of it, in K", "methods_and_checks": ["Our own mean-field simulations of thermal ALD on one face of the film, every 25 °C from 50 to 650 °C, with rate constants from plane-wave DFT: rev-vdW-DF2's structures and vibrations, and each functional's single points. Doses are 10 Pa of the precursor for 2 s and 100 Pa of each co-reactant for 10 s. optB88-vdW is close kin to rev-vdW-DF2, and RPBE has no dispersion, which can give a molecule a false barrier to landing. The model has only the film's own surface and buries free carbon only where a quantity says so, so it can miss the decomposition that ends a real window. It assumes that by-products never return, so that an uphill cycle can run, that a dose of Si or B limits itself, and that just one layer of a compound film can react in a cycle, and mixes freely. It also assumes that H and a co-reactant's own species don't crowd the precursor's, though in DFT's layers they do. Many windows rest on that, so a note gives rev-vdW-DF2's value with shared crowding where it differs. Each cycle has its own list of steps, whose choice can change a carbon-bearing precursor's growth hundreds of times, and decide whether there is any. A full layer can jam, since a step's products need their whole size in it, which can give a false lack of growth. Growth can be very sensitive to those sizes: making one residue 7% smaller cut one cycle's a hundredfold, and giving fragments that differ only in H their own sizes, in place of one, moved some onsets by over 200 K, in several functionals alike. Growth counts as the film's where it's near its composition, the precursor doesn't go on depositing with its residues, and no one foreign solid stays favoured, with over one atom a nm² of its foreign elements on the face, through all the doses (in unlimited growth, the precursor's) of the last cycle, or of most of the last ones where they swing. One usually is after some dose, so a real film may be impure. Growth doesn't count as self-limited where a longer dose of the precursor, or of a co-reactant with Al or Zn, was found to raise the deposit steeply, to several layers. All four functionals put every checked deposition from a halide, a carbonyl or RuO4 too far uphill, by about half of its enthalpy's mean size, so a lack of growth, or etching, may be false even where they agree. This model missed our pass mark against published processes (70% of each outcome right, and temperatures within 50 K, better than guessing their median and 75% in order). So did an earlier version, whose cases guided its changes. It ran at its own doses, on flat faces, and is fitted to no case, but wasn't built blind to any. Growth counted, self-limited or not, at any temperature that the paper tried, unless one foreign solid stayed favoured. The figures are rev-vdW-DF2's. Its new cases are too few for a pass. Of 6 processes that grew the metal, it grew it in 3, but all of those are just old cases with one more dose. In 6 that grew an oxide or a nitride, it grew no metal, but nothing else either. For 7 precursors, its temperatures of decomposition were a mean 219 K from the published ones (42% of the absolute temperature; +162 K with its sign), or 120 K (23%; +40 K) if their carbon can become graphite, against 85 K for guessing their median. Many of the published ones are only upper bounds, and one is disputed. On the old cases, which are no test of the changes, it grew the metal in 19 of the 24 that did (RPBE in 4, and rev-vdW-DF2 in 2 if every adsorbate crowds every other), and wrongly in 3 of the 11 that didn't. It was off by 78 K (16%; +58 K) in 18 lowest reported temperatures of growth, against 47 K for guessing, and by 267 K (50%; +255 K) in 8 of decomposition, or 126 K (24%; +37 K) with graphite, against 86 K. Temperatures outside 50 to 650 °C count as those ends, and without graphite 9 of the 15 precursors didn't decompose below 650 °C. Most of the processes that grew the metal burn the ligands of Ru, Rh or Ir, and none confirms the model's growth from a chloride, or of a silicide or an aluminide. The model also missed our pass mark on published processes for Co, Cu, Ni, Pt, W and four nitrides, with no silicide or aluminide among them. They were listed beforehand, but the model was then changed after runs on closely related cycles, and a few weren't calculated. In rev-vdW-DF2 it grew the metal in 13 of 15 that did (7 if every adsorbate crowds every other, and 4 in RPBE), though two of those were only a Cu precursor's own decomposition. The count stayed at 13 until more of nitrogen's steps were added, which made it 14, but that came after these results had been seen, so the gain is no test. It grew the metal in just 2 of 12 more that had been set aside as poorer tests. It grew a conducting nitride in 2 of 10 that did, and only from 450 °C. Of 28 that gave an oxide, another nitride or nothing, it wrongly grew the conductor in 11 (4 with that crowding), and nothing in 14. With O₂ or O₃ as the only co-reactant, all 12 processes of Co, Cu, Ni and W really gave oxides, but it gave the metal in 7. It was off by a mean 122 K (23% of the absolute temperature; +89 K with its sign) in 11 lowest reported temperatures of growth, most of all on the nitrides, against 79 K for guessing their median. In 11 temperatures of decomposition, many only bounds and none on Cu or Ni, it was off by 264 K (51%; +264 K), or 135 K (26%; +84 K) with graphite, against 66 K. Those figures count as 650 °C the 2 that didn't grow below that, and the 7 that didn't decompose (1 with graphite)."], "members": [{"member": "Ir(100)", "note": "No temperature can be given in rev-vdW-DF2, r²SCAN+rVV10 and RPBE. With shared crowding, 898 K. As the precursor lands, a ligand already lets go of much of its hold on the metal, so its binding includes that, and its first barriers aren't those of the whole molecule. Whether a search finds such a form is partly chance, and can make similar precursors' binding differ by over 2 eV. The precursor's carbon has no sink in the model's main runs, so any that stays shuts the face, and limits the growth by assumption. A lack of deposition by the precursor alone, or a window's upper end, is therefore no sign that it's stable. Only bare C atoms and chains become graphite, so any other fragments can jam the face, and delay that by over 100 K.", "optB88-vdW": 798.0}, {"member": "Ir(111)", "note": "No temperature can be given in rev-vdW-DF2, r²SCAN+rVV10, optB88-vdW and RPBE. The precursor's carbon has no sink in the model's main runs, so any that stays shuts the face, and limits the growth by assumption. A lack of deposition by the precursor alone, or a window's upper end, is therefore no sign that it's stable. In the other limit, if its carbon can also become graphite with no barrier, which may be too easy, the precursor alone first goes on depositing at 425 °C in rev-vdW-DF2. Only bare C atoms and chains become graphite, so any other fragments can jam the face, and delay that by over 100 K."}, {"member": "Ir(211)", "note": "No temperature can be given in RPBE. At 575 °C in r²SCAN+rVV10; 50 °C in optB88-vdW the deposit rises in step with the precursor's dose, though the precursor alone deposits almost nothing. That run has only the shared steps, and may crowd the precursor's own O, N or Si differently, so either result may be false. In the model all sites are alike, and each fragment and top has the best place that was found, so on this face every site can act as the step's edge, and the terraces have no paths of their own. As the precursor lands, a ligand already lets go of much of its hold on the metal, so its binding includes that, and its first barriers aren't those of the whole molecule. Whether a search finds such a form is partly chance, and can make similar precursors' binding differ by over 2 eV. The precursor's carbon has no sink in the model's main runs, so any that stays shuts the face, and limits the growth by assumption. A lack of deposition by the precursor alone, or a window's upper end, is therefore no sign that it's stable. In the other limit, if its carbon can also become graphite with no barrier, which may be too easy, the precursor alone first goes on depositing at 75 °C in rev-vdW-DF2. Only bare C atoms and chains become graphite, so any other fragments can jam the face, and delay that by over 100 K.", "rev-vdW-DF2": 348.0, "r²SCAN+rVV10": 373.0, "optB88-vdW": 348.0}]}, {"quantity": "the lowest temperature at which one dose of the precursor by itself leaves a C atom a nm² in broken ligands, in K", "methods_and_checks": ["Our own mean-field simulations of thermal ALD on one face of the film, every 25 °C from 50 to 650 °C, with rate constants from plane-wave DFT: rev-vdW-DF2's structures and vibrations, and each functional's single points. Doses are 10 Pa of the precursor for 2 s and 100 Pa of each co-reactant for 10 s. optB88-vdW is close kin to rev-vdW-DF2, and RPBE has no dispersion, which can give a molecule a false barrier to landing. The model has only the film's own surface and buries free carbon only where a quantity says so, so it can miss the decomposition that ends a real window. It assumes that by-products never return, so that an uphill cycle can run, that a dose of Si or B limits itself, and that just one layer of a compound film can react in a cycle, and mixes freely. It also assumes that H and a co-reactant's own species don't crowd the precursor's, though in DFT's layers they do. Many windows rest on that, so a note gives rev-vdW-DF2's value with shared crowding where it differs. Each cycle has its own list of steps, whose choice can change a carbon-bearing precursor's growth hundreds of times, and decide whether there is any. A full layer can jam, since a step's products need their whole size in it, which can give a false lack of growth. Growth can be very sensitive to those sizes: making one residue 7% smaller cut one cycle's a hundredfold, and giving fragments that differ only in H their own sizes, in place of one, moved some onsets by over 200 K, in several functionals alike. Growth counts as the film's where it's near its composition, the precursor doesn't go on depositing with its residues, and no one foreign solid stays favoured, with over one atom a nm² of its foreign elements on the face, through all the doses (in unlimited growth, the precursor's) of the last cycle, or of most of the last ones where they swing. One usually is after some dose, so a real film may be impure. Growth doesn't count as self-limited where a longer dose of the precursor, or of a co-reactant with Al or Zn, was found to raise the deposit steeply, to several layers. All four functionals put every checked deposition from a halide, a carbonyl or RuO4 too far uphill, by about half of its enthalpy's mean size, so a lack of growth, or etching, may be false even where they agree. This model missed our pass mark against published processes (70% of each outcome right, and temperatures within 50 K, better than guessing their median and 75% in order). So did an earlier version, whose cases guided its changes. It ran at its own doses, on flat faces, and is fitted to no case, but wasn't built blind to any. Growth counted, self-limited or not, at any temperature that the paper tried, unless one foreign solid stayed favoured. The figures are rev-vdW-DF2's. Its new cases are too few for a pass. Of 6 processes that grew the metal, it grew it in 3, but all of those are just old cases with one more dose. In 6 that grew an oxide or a nitride, it grew no metal, but nothing else either. For 7 precursors, its temperatures of decomposition were a mean 219 K from the published ones (42% of the absolute temperature; +162 K with its sign), or 120 K (23%; +40 K) if their carbon can become graphite, against 85 K for guessing their median. Many of the published ones are only upper bounds, and one is disputed. On the old cases, which are no test of the changes, it grew the metal in 19 of the 24 that did (RPBE in 4, and rev-vdW-DF2 in 2 if every adsorbate crowds every other), and wrongly in 3 of the 11 that didn't. It was off by 78 K (16%; +58 K) in 18 lowest reported temperatures of growth, against 47 K for guessing, and by 267 K (50%; +255 K) in 8 of decomposition, or 126 K (24%; +37 K) with graphite, against 86 K. Temperatures outside 50 to 650 °C count as those ends, and without graphite 9 of the 15 precursors didn't decompose below 650 °C. Most of the processes that grew the metal burn the ligands of Ru, Rh or Ir, and none confirms the model's growth from a chloride, or of a silicide or an aluminide. The model also missed our pass mark on published processes for Co, Cu, Ni, Pt, W and four nitrides, with no silicide or aluminide among them. They were listed beforehand, but the model was then changed after runs on closely related cycles, and a few weren't calculated. In rev-vdW-DF2 it grew the metal in 13 of 15 that did (7 if every adsorbate crowds every other, and 4 in RPBE), though two of those were only a Cu precursor's own decomposition. The count stayed at 13 until more of nitrogen's steps were added, which made it 14, but that came after these results had been seen, so the gain is no test. It grew the metal in just 2 of 12 more that had been set aside as poorer tests. It grew a conducting nitride in 2 of 10 that did, and only from 450 °C. Of 28 that gave an oxide, another nitride or nothing, it wrongly grew the conductor in 11 (4 with that crowding), and nothing in 14. With O₂ or O₃ as the only co-reactant, all 12 processes of Co, Cu, Ni and W really gave oxides, but it gave the metal in 7. It was off by a mean 122 K (23% of the absolute temperature; +89 K with its sign) in 11 lowest reported temperatures of growth, most of all on the nitrides, against 79 K for guessing their median. In 11 temperatures of decomposition, many only bounds and none on Cu or Ni, it was off by 264 K (51%; +264 K), or 135 K (26%; +84 K) with graphite, against 66 K. Those figures count as 650 °C the 2 that didn't grow below that, and the 7 that didn't decompose (1 with graphite)."], "members": [{"member": "Ir(100)", "note": "Perhaps lower in rev-vdW-DF2, r²SCAN+rVV10, optB88-vdW and RPBE. As the precursor lands, a ligand already lets go of much of its hold on the metal, so its binding includes that, and its first barriers aren't those of the whole molecule. Whether a search finds such a form is partly chance, and can make similar precursors' binding differ by over 2 eV. The precursor's carbon has no sink in the model's main runs, so any that stays shuts the face, and limits the growth by assumption. A lack of deposition by the precursor alone, or a window's upper end, is therefore no sign that it's stable. Only bare C atoms and chains become graphite, so any other fragments can jam the face, and delay that by over 100 K.", "rev-vdW-DF2": 323.0, "r²SCAN+rVV10": 323.0, "optB88-vdW": 323.0, "RPBE": 323.0}, {"member": "Ir(111)", "note": "None up to 923 K in RPBE. Perhaps lower in rev-vdW-DF2, r²SCAN+rVV10 and optB88-vdW. The precursor's carbon has no sink in the model's main runs, so any that stays shuts the face, and limits the growth by assumption. A lack of deposition by the precursor alone, or a window's upper end, is therefore no sign that it's stable. In the other limit, if its carbon can also become graphite with no barrier, which may be too easy, the precursor alone first goes on depositing at 425 °C in rev-vdW-DF2. Only bare C atoms and chains become graphite, so any other fragments can jam the face, and delay that by over 100 K.", "rev-vdW-DF2": 323.0, "r²SCAN+rVV10": 323.0, "optB88-vdW": 323.0}, {"member": "Ir(211)", "note": "Perhaps lower in rev-vdW-DF2, r²SCAN+rVV10, optB88-vdW and RPBE. At 575 °C in r²SCAN+rVV10; 50 °C in optB88-vdW the deposit rises in step with the precursor's dose, though the precursor alone deposits almost nothing. That run has only the shared steps, and may crowd the precursor's own O, N or Si differently, so either result may be false. In the model all sites are alike, and each fragment and top has the best place that was found, so on this face every site can act as the step's edge, and the terraces have no paths of their own. As the precursor lands, a ligand already lets go of much of its hold on the metal, so its binding includes that, and its first barriers aren't those of the whole molecule. Whether a search finds such a form is partly chance, and can make similar precursors' binding differ by over 2 eV. The precursor's carbon has no sink in the model's main runs, so any that stays shuts the face, and limits the growth by assumption. A lack of deposition by the precursor alone, or a window's upper end, is therefore no sign that it's stable. In the other limit, if its carbon can also become graphite with no barrier, which may be too easy, the precursor alone first goes on depositing at 75 °C in rev-vdW-DF2. Only bare C atoms and chains become graphite, so any other fragments can jam the face, and delay that by over 100 K.", "rev-vdW-DF2": 323.0, "r²SCAN+rVV10": 323.0, "optB88-vdW": 323.0, "RPBE": 323.0}], "agreement": {"margin": 25.0, "all methods but RPBE": {"on_each_member's_sign": {"agree": 3, "disagree": 0}, "on_each_pair's_order": {"agree": 0, "disagree": 0, "too_close_to_tell": 3}}, "all methods": {"on_each_member's_sign": {"agree": 3, "disagree": 0}, "on_each_pair's_order": {"agree": 0, "disagree": 0, "too_close_to_tell": 3}}, "r²SCAN+rVV10 against rev-vdW-DF2": {"on_each_member's_sign": {"agree": 3, "disagree": 0}, "on_each_pair's_order": {"agree": 0, "disagree": 0, "too_close_to_tell": 3}, "mean_difference": 0.0, "mean_absolute_difference_as_percent_of_the_mean_size": 0.0, "mean_absolute_difference_in_changes_between_members_as_percent_of_their_mean_size": null}, "optB88-vdW against rev-vdW-DF2": {"on_each_member's_sign": {"agree": 3, "disagree": 0}, "on_each_pair's_order": {"agree": 0, "disagree": 0, "too_close_to_tell": 3}, "mean_difference": 0.0, "mean_absolute_difference_as_percent_of_the_mean_size": 0.0, "mean_absolute_difference_in_changes_between_members_as_percent_of_their_mean_size": null}, "RPBE against rev-vdW-DF2": {"on_each_member's_sign": {"agree": 2, "disagree": 0}, "on_each_pair's_order": {"agree": 0, "disagree": 0, "too_close_to_tell": 1}, "mean_difference": 0.0, "mean_absolute_difference_as_percent_of_the_mean_size": 0.0, "mean_absolute_difference_in_changes_between_members_as_percent_of_their_mean_size": null}}}, {"quantity": "the lowest temperature at which the precursor by itself goes on depositing if its carbon can also become graphite with no barrier, in K", "methods_and_checks": ["Our own mean-field simulations of thermal ALD on one face of the film, every 25 °C from 50 to 650 °C, with rate constants from plane-wave DFT: rev-vdW-DF2's structures and vibrations, and each functional's single points. Doses are 10 Pa of the precursor for 2 s and 100 Pa of each co-reactant for 10 s. optB88-vdW is close kin to rev-vdW-DF2, and RPBE has no dispersion, which can give a molecule a false barrier to landing. The model has only the film's own surface and buries free carbon only where a quantity says so, so it can miss the decomposition that ends a real window. It assumes that by-products never return, so that an uphill cycle can run, that a dose of Si or B limits itself, and that just one layer of a compound film can react in a cycle, and mixes freely. It also assumes that H and a co-reactant's own species don't crowd the precursor's, though in DFT's layers they do. Many windows rest on that, so a note gives rev-vdW-DF2's value with shared crowding where it differs. Each cycle has its own list of steps, whose choice can change a carbon-bearing precursor's growth hundreds of times, and decide whether there is any. A full layer can jam, since a step's products need their whole size in it, which can give a false lack of growth. Growth can be very sensitive to those sizes: making one residue 7% smaller cut one cycle's a hundredfold, and giving fragments that differ only in H their own sizes, in place of one, moved some onsets by over 200 K, in several functionals alike. Growth counts as the film's where it's near its composition, the precursor doesn't go on depositing with its residues, and no one foreign solid stays favoured, with over one atom a nm² of its foreign elements on the face, through all the doses (in unlimited growth, the precursor's) of the last cycle, or of most of the last ones where they swing. One usually is after some dose, so a real film may be impure. Growth doesn't count as self-limited where a longer dose of the precursor, or of a co-reactant with Al or Zn, was found to raise the deposit steeply, to several layers. All four functionals put every checked deposition from a halide, a carbonyl or RuO4 too far uphill, by about half of its enthalpy's mean size, so a lack of growth, or etching, may be false even where they agree. This model missed our pass mark against published processes (70% of each outcome right, and temperatures within 50 K, better than guessing their median and 75% in order). So did an earlier version, whose cases guided its changes. It ran at its own doses, on flat faces, and is fitted to no case, but wasn't built blind to any. Growth counted, self-limited or not, at any temperature that the paper tried, unless one foreign solid stayed favoured. The figures are rev-vdW-DF2's. Its new cases are too few for a pass. Of 6 processes that grew the metal, it grew it in 3, but all of those are just old cases with one more dose. In 6 that grew an oxide or a nitride, it grew no metal, but nothing else either. For 7 precursors, its temperatures of decomposition were a mean 219 K from the published ones (42% of the absolute temperature; +162 K with its sign), or 120 K (23%; +40 K) if their carbon can become graphite, against 85 K for guessing their median. Many of the published ones are only upper bounds, and one is disputed. On the old cases, which are no test of the changes, it grew the metal in 19 of the 24 that did (RPBE in 4, and rev-vdW-DF2 in 2 if every adsorbate crowds every other), and wrongly in 3 of the 11 that didn't. It was off by 78 K (16%; +58 K) in 18 lowest reported temperatures of growth, against 47 K for guessing, and by 267 K (50%; +255 K) in 8 of decomposition, or 126 K (24%; +37 K) with graphite, against 86 K. Temperatures outside 50 to 650 °C count as those ends, and without graphite 9 of the 15 precursors didn't decompose below 650 °C. Most of the processes that grew the metal burn the ligands of Ru, Rh or Ir, and none confirms the model's growth from a chloride, or of a silicide or an aluminide. The model also missed our pass mark on published processes for Co, Cu, Ni, Pt, W and four nitrides, with no silicide or aluminide among them. They were listed beforehand, but the model was then changed after runs on closely related cycles, and a few weren't calculated. In rev-vdW-DF2 it grew the metal in 13 of 15 that did (7 if every adsorbate crowds every other, and 4 in RPBE), though two of those were only a Cu precursor's own decomposition. The count stayed at 13 until more of nitrogen's steps were added, which made it 14, but that came after these results had been seen, so the gain is no test. It grew the metal in just 2 of 12 more that had been set aside as poorer tests. It grew a conducting nitride in 2 of 10 that did, and only from 450 °C. Of 28 that gave an oxide, another nitride or nothing, it wrongly grew the conductor in 11 (4 with that crowding), and nothing in 14. With O₂ or O₃ as the only co-reactant, all 12 processes of Co, Cu, Ni and W really gave oxides, but it gave the metal in 7. It was off by a mean 122 K (23% of the absolute temperature; +89 K with its sign) in 11 lowest reported temperatures of growth, most of all on the nitrides, against 79 K for guessing their median. In 11 temperatures of decomposition, many only bounds and none on Cu or Ni, it was off by 264 K (51%; +264 K), or 135 K (26%; +84 K) with graphite, against 66 K. Those figures count as 650 °C the 2 that didn't grow below that, and the 7 that didn't decompose (1 with graphite)."], "members": [{"member": "Ir(100)", "note": "With shared crowding, 573 K. As the precursor lands, a ligand already lets go of much of its hold on the metal, so its binding includes that, and its first barriers aren't those of the whole molecule. Whether a search finds such a form is partly chance, and can make similar precursors' binding differ by over 2 eV. The precursor's carbon has no sink in the model's main runs, so any that stays shuts the face, and limits the growth by assumption. A lack of deposition by the precursor alone, or a window's upper end, is therefore no sign that it's stable. Only bare C atoms and chains become graphite, so any other fragments can jam the face, and delay that by over 100 K.", "rev-vdW-DF2": 598.0, "r²SCAN+rVV10": 598.0, "optB88-vdW": 573.0, "RPBE": 548.0}, {"member": "Ir(111)", "note": "No temperature can be given in RPBE. With shared crowding, 673 K. The precursor's carbon has no sink in the model's main runs, so any that stays shuts the face, and limits the growth by assumption. A lack of deposition by the precursor alone, or a window's upper end, is therefore no sign that it's stable. In the other limit, if its carbon can also become graphite with no barrier, which may be too easy, the precursor alone first goes on depositing at 425 °C in rev-vdW-DF2. Only bare C atoms and chains become graphite, so any other fragments can jam the face, and delay that by over 100 K.", "rev-vdW-DF2": 698.0, "r²SCAN+rVV10": 748.0, "optB88-vdW": 673.0}, {"member": "Ir(211)", "note": "At 575 °C in r²SCAN+rVV10; 50 °C in optB88-vdW the deposit rises in step with the precursor's dose, though the precursor alone deposits almost nothing. That run has only the shared steps, and may crowd the precursor's own O, N or Si differently, so either result may be false. In the model all sites are alike, and each fragment and top has the best place that was found, so on this face every site can act as the step's edge, and the terraces have no paths of their own. As the precursor lands, a ligand already lets go of much of its hold on the metal, so its binding includes that, and its first barriers aren't those of the whole molecule. Whether a search finds such a form is partly chance, and can make similar precursors' binding differ by over 2 eV. The precursor's carbon has no sink in the model's main runs, so any that stays shuts the face, and limits the growth by assumption. A lack of deposition by the precursor alone, or a window's upper end, is therefore no sign that it's stable. In the other limit, if its carbon can also become graphite with no barrier, which may be too easy, the precursor alone first goes on depositing at 75 °C in rev-vdW-DF2. Only bare C atoms and chains become graphite, so any other fragments can jam the face, and delay that by over 100 K.", "rev-vdW-DF2": 348.0, "r²SCAN+rVV10": 373.0, "optB88-vdW": 348.0}]}, {"quantity": "the width of the film's window of self-limited growth up to 400 °C, in K (25 for each temperature in it)", "methods_and_checks": ["Our own mean-field simulations of thermal ALD on one face of the film, every 25 °C from 50 to 650 °C, with rate constants from plane-wave DFT: rev-vdW-DF2's structures and vibrations, and each functional's single points. Doses are 10 Pa of the precursor for 2 s and 100 Pa of each co-reactant for 10 s. optB88-vdW is close kin to rev-vdW-DF2, and RPBE has no dispersion, which can give a molecule a false barrier to landing. The model has only the film's own surface and buries free carbon only where a quantity says so, so it can miss the decomposition that ends a real window. It assumes that by-products never return, so that an uphill cycle can run, that a dose of Si or B limits itself, and that just one layer of a compound film can react in a cycle, and mixes freely. It also assumes that H and a co-reactant's own species don't crowd the precursor's, though in DFT's layers they do. Many windows rest on that, so a note gives rev-vdW-DF2's value with shared crowding where it differs. Each cycle has its own list of steps, whose choice can change a carbon-bearing precursor's growth hundreds of times, and decide whether there is any. A full layer can jam, since a step's products need their whole size in it, which can give a false lack of growth. Growth can be very sensitive to those sizes: making one residue 7% smaller cut one cycle's a hundredfold, and giving fragments that differ only in H their own sizes, in place of one, moved some onsets by over 200 K, in several functionals alike. Growth counts as the film's where it's near its composition, the precursor doesn't go on depositing with its residues, and no one foreign solid stays favoured, with over one atom a nm² of its foreign elements on the face, through all the doses (in unlimited growth, the precursor's) of the last cycle, or of most of the last ones where they swing. One usually is after some dose, so a real film may be impure. Growth doesn't count as self-limited where a longer dose of the precursor, or of a co-reactant with Al or Zn, was found to raise the deposit steeply, to several layers. All four functionals put every checked deposition from a halide, a carbonyl or RuO4 too far uphill, by about half of its enthalpy's mean size, so a lack of growth, or etching, may be false even where they agree. This model missed our pass mark against published processes (70% of each outcome right, and temperatures within 50 K, better than guessing their median and 75% in order). So did an earlier version, whose cases guided its changes. It ran at its own doses, on flat faces, and is fitted to no case, but wasn't built blind to any. Growth counted, self-limited or not, at any temperature that the paper tried, unless one foreign solid stayed favoured. The figures are rev-vdW-DF2's. Its new cases are too few for a pass. Of 6 processes that grew the metal, it grew it in 3, but all of those are just old cases with one more dose. In 6 that grew an oxide or a nitride, it grew no metal, but nothing else either. For 7 precursors, its temperatures of decomposition were a mean 219 K from the published ones (42% of the absolute temperature; +162 K with its sign), or 120 K (23%; +40 K) if their carbon can become graphite, against 85 K for guessing their median. Many of the published ones are only upper bounds, and one is disputed. On the old cases, which are no test of the changes, it grew the metal in 19 of the 24 that did (RPBE in 4, and rev-vdW-DF2 in 2 if every adsorbate crowds every other), and wrongly in 3 of the 11 that didn't. It was off by 78 K (16%; +58 K) in 18 lowest reported temperatures of growth, against 47 K for guessing, and by 267 K (50%; +255 K) in 8 of decomposition, or 126 K (24%; +37 K) with graphite, against 86 K. Temperatures outside 50 to 650 °C count as those ends, and without graphite 9 of the 15 precursors didn't decompose below 650 °C. Most of the processes that grew the metal burn the ligands of Ru, Rh or Ir, and none confirms the model's growth from a chloride, or of a silicide or an aluminide. The model also missed our pass mark on published processes for Co, Cu, Ni, Pt, W and four nitrides, with no silicide or aluminide among them. They were listed beforehand, but the model was then changed after runs on closely related cycles, and a few weren't calculated. In rev-vdW-DF2 it grew the metal in 13 of 15 that did (7 if every adsorbate crowds every other, and 4 in RPBE), though two of those were only a Cu precursor's own decomposition. The count stayed at 13 until more of nitrogen's steps were added, which made it 14, but that came after these results had been seen, so the gain is no test. It grew the metal in just 2 of 12 more that had been set aside as poorer tests. It grew a conducting nitride in 2 of 10 that did, and only from 450 °C. Of 28 that gave an oxide, another nitride or nothing, it wrongly grew the conductor in 11 (4 with that crowding), and nothing in 14. With O₂ or O₃ as the only co-reactant, all 12 processes of Co, Cu, Ni and W really gave oxides, but it gave the metal in 7. It was off by a mean 122 K (23% of the absolute temperature; +89 K with its sign) in 11 lowest reported temperatures of growth, most of all on the nitrides, against 79 K for guessing their median. In 11 temperatures of decomposition, many only bounds and none on Cu or Ni, it was off by 264 K (51%; +264 K), or 135 K (26%; +84 K) with graphite, against 66 K. Those figures count as 650 °C the 2 that didn't grow below that, and the 7 that didn't decompose (1 with graphite)."], "members": [{"member": "Ir(100)", "note": "The precursor's own deposition leaves 200 K of rev-vdW-DF2's window if its carbon can also become graphite with no barrier. At 250 °C rev-vdW-DF2 favours solid C after Ir(MeCp)(chd), by 0.97 eV an atom; and IrO2 after O2, by 0.47 eV an atom. The model keeps such atoms on top, for another dose to remove, so a real film may be less pure, or that solid. As the precursor lands, a ligand already lets go of much of its hold on the metal, so its binding includes that, and its first barriers aren't those of the whole molecule. Whether a search finds such a form is partly chance, and can make similar precursors' binding differ by over 2 eV. The precursor's carbon has no sink in the model's main runs, so any that stays shuts the face, and limits the growth by assumption. A lack of deposition by the precursor alone, or a window's upper end, is therefore no sign that it's stable. Only bare C atoms and chains become graphite, so any other fragments can jam the face, and delay that by over 100 K. That rate is an upper bound, and the pressure can be several powers of ten off, so any etching, onset or end of growth there is unsure. Up to 400 °C the film is etched as IrO3 in only some functionals (400 °C in rev-vdW-DF2; 50 to 400 °C in RPBE), so that may be their error. At 50 °C that gas's vapour pressure is about 1e-21 Pa in rev-vdW-DF2, 1e-30 Pa in r²SCAN+rVV10, 1e-22 Pa in optB88-vdW and 1e2 Pa in RPBE.", "rev-vdW-DF2": 275.0, "r²SCAN+rVV10": 250.0, "RPBE": 0.0}, {"member": "Ir(111)", "note": "With shared crowding, 50 K. At 250 °C rev-vdW-DF2 favours solid C after Ir(MeCp)(chd), by 0.65 eV an atom; and IrO2 after O2, by 0.46 eV an atom. The model keeps such atoms on top, for another dose to remove, so a real film may be less pure, or that solid. The precursor's carbon has no sink in the model's main runs, so any that stays shuts the face, and limits the growth by assumption. A lack of deposition by the precursor alone, or a window's upper end, is therefore no sign that it's stable. In the other limit, if its carbon can also become graphite with no barrier, which may be too easy, the precursor alone first goes on depositing at 425 °C in rev-vdW-DF2. Only bare C atoms and chains become graphite, so any other fragments can jam the face, and delay that by over 100 K. That rate is an upper bound, and the pressure can be several powers of ten off, so any etching, onset or end of growth there is unsure. Up to 400 °C the film is etched as IrO3 in only some functionals (375 to 400 °C in rev-vdW-DF2; 50 to 400 °C in RPBE), so that may be their error. At 50 °C that gas's vapour pressure is about 1e-21 Pa in rev-vdW-DF2, 1e-30 Pa in r²SCAN+rVV10, 1e-22 Pa in optB88-vdW and 1e2 Pa in RPBE.", "rev-vdW-DF2": 250.0, "r²SCAN+rVV10": 300.0, "optB88-vdW": 300.0, "RPBE": 0.0}, {"member": "Ir(211)", "note": "With shared crowding, 0 K. The precursor's own deposition leaves 0 K of rev-vdW-DF2's window if its carbon can also become graphite with no barrier. At 375 °C rev-vdW-DF2 favours solid C after Ir(MeCp)(chd), by 0.79 eV an atom; and C after O2, by 1.90 eV an atom. The model keeps such atoms on top, for another dose to remove, so a real film may be less pure, or that solid. At 575 °C in r²SCAN+rVV10; 50 °C in optB88-vdW the deposit rises in step with the precursor's dose, though the precursor alone deposits almost nothing. That run has only the shared steps, and may crowd the precursor's own O, N or Si differently, so either result may be false. In the model all sites are alike, and each fragment and top has the best place that was found, so on this face every site can act as the step's edge, and the terraces have no paths of their own. As the precursor lands, a ligand already lets go of much of its hold on the metal, so its binding includes that, and its first barriers aren't those of the whole molecule. Whether a search finds such a form is partly chance, and can make similar precursors' binding differ by over 2 eV. The precursor's carbon has no sink in the model's main runs, so any that stays shuts the face, and limits the growth by assumption. A lack of deposition by the precursor alone, or a window's upper end, is therefore no sign that it's stable. In the other limit, if its carbon can also become graphite with no barrier, which may be too easy, the precursor alone first goes on depositing at 75 °C in rev-vdW-DF2. Only bare C atoms and chains become graphite, so any other fragments can jam the face, and delay that by over 100 K. That rate is an upper bound, and the pressure can be several powers of ten off, so any etching, onset or end of growth there is unsure. Growth counts as self-limited at 200 to 375 °C in rev-vdW-DF2, though it's unlimited at a lower temperature. Only thresholds tell the two apart, so it may still rise in step with the dose. Growth counts as self-limited at 525 to 550 °C in r²SCAN+rVV10, but may not be saturated, since at up to 100 K less the deposit rises steeply with a longer dose. Up to 400 °C the film is etched as IrO3 in only some functionals (100 to 400 °C in RPBE), so that may be their error. At 100 °C that gas's vapour pressure is about 1e-16 Pa in rev-vdW-DF2, 1e-25 Pa in r²SCAN+rVV10, 1e-17 Pa in optB88-vdW and 1e3 Pa in RPBE.", "rev-vdW-DF2": 50.0, "optB88-vdW": 0.0, "RPBE": 0.0}]}]}